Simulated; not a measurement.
{"formula": "Mn2Rh5SiB2", "space_group": "P4/mbm", "property": "Bader charges", "method": {"name": "r²SCAN, with Bader's analysis of the density", "program": "our DFT code", "known_error": "In our tests on over 100 crystals, our DFT code's and VASP's mean charges of an element differed by 0.01 e in the median, and by about 0.3 e at most, in perchlorates, where our DFT code's match a calculation with all the electrons."}, "notes": ["Sites are numbered by element in the order of the structure's list, and are given only where an element's atoms differ by 0.05 e or more.", "A Bader charge is not an oxidation state: in a salt it's usually smaller, and in an alloy it also counts how the atoms share the space.", "Our own script averages the atoms' charges, and gives any maximum of the density on a bond between two like atoms of a non-metal or metalloid to those atoms.", "Electrons between the atoms, as in an electride, count as an atom's unless the density has a maximum there.", "The remaining notes are on the crystal's structure and ground state.", "r²SCAN can give a metal moments that are too large, or that the real one lacks, and can choose the wrong order."], "structure": {"cell": {"a": 9.231, "c": 2.864}, "sites": [["Mn", "4g", 0.1756, 0.6756, 0], ["Rh", "2c", 0, 0.5, 0.5], ["Rh", "8j", 0.0711, 0.2088, 0.5], ["Si", "2a", 0, 0, 0], ["B", "4g", 0.3738, 0.8738, 0]], "relaxed_in": "r²SCAN", "starting_structure": "a guess, made by putting other elements into another crystal's structure, and relaxing or resizing it with learned potentials"}, "values": {"mean_charges_e": {"Mn": 0.98, "Rh": -0.53, "Si": 0.71, "B": 0.0}, "charges_of_unlike_sites_e": {"Rh1": -0.47, "Rh2": -0.55}, "mean_basin_volumes_Å3": {"Mn": 10.6, "Rh": 15.4, "Si": 10.3, "B": 6.9}}, "ground_state": {"method": "r²SCAN", "program": "our DFT code", "energy_above_hull_meV_per_atom": 0, "magnetic_order": "antiferromagnetic"}, "run_times": {"this_property": ["Our DFT code, r²SCAN single point with Bader charges (40 atoms, 180 k-points, spin-polarised): 6.2 min on 16 vCPUs (Intel Xeon)."]}}